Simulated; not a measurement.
{"formula": "Cu3O4", "space_group": "P2_1/c", "property": "band gap", "method": {"name": "HSE06, without phonons or spin–orbit coupling", "program": "The DFT code, with its own PAW data", "known_error": "We have no test on such magnets, and in our tests on 44 magnetic insulators of 3d metals HSE06 missed the measured gap by 0.7 eV on average."}, "notes": ["HSE06 can hold up moments and open a false gap in a compound of more than divalent copper that is really a metal.", "The remaining notes are on the crystal's structure and ground state.", "Without a U, r²SCAN can turn an insulating oxide or halide with moments into a metal.", "r²SCAN can give a metal moments that are too large, or that the real one lacks, and can choose the wrong order."], "caution": "The crystal's structure or ground state is in some doubt; see the notes after the results.", "structure": {"cell": {"a": 3.369, "b": 8.438, "c": 5.153, "beta": 104.47}, "sites": [["Cu", "2a", 0, 0, 0], ["Cu", "4e", 0.302, 0.1418, 0.5516], ["O", "4e", 0.0676, 0.1912, 0.8338], ["O", "4e", 0.4671, 0.0428, 0.2707]], "relaxed_in": "r²SCAN", "starting_structure": "a guess, made by putting other elements into another crystal's structure, and relaxing or resizing it with learned potentials"}, "values": {"band_gap_eV": 0.39, "gap_type": null, "least_direct_gap_eV": null, "sizes_of_the_largest_moments_within_atomic_spheres_μB": {"Cu": 0.66}}, "ground_state": {"method": "r²SCAN", "program": "dft", "energy_above_hull_meV_per_atom": 0, "band_gap_eV": 0.0, "magnetic_order": "ferromagnetic", "kind_of_order_is_decided_in_this_method": false}, "notes_on_the_results": {"notes": ["By itself the majority spin has a gap of 0.39 eV, and the minority spin one of 1.78.", "The band edges were sought over the whole zone, but the least direct gap wasn't.", "HSE06's state is the lowest that the DFT code found in a search among other orbitals, spin states and valences, in the ground state's cell and magnetic order.", "It lies 5.1 meV per atom below the state that HSE06 reaches without a search, which has no gap.", "Atoms of Cu whose moments are alike in size in r²SCAN, at about 0.21 μB, have from 0.12 to 0.66 μB in it.", "Its electrons have less symmetry than the structure, which wasn't relaxed in that state.", "A distortion would probably widen the gap.", "The search can miss a lower state, and doesn't try orders of the charges or orbitals that need a larger cell.", "The gap is from a k-mesh of 96 points, and changes by under 1% on one of 264.", "The remaining notes are on the crystal's structure and ground state.", "The magnetic order is undecided, since the lowest states are too close to rank with confidence."]}, "run_times": {"this_property": ["HSE06 single point (14 atoms, 96 k-points, spin-polarised): 54 s on 16 vCPUs (Intel Xeon).", "HSE06 search for a lower state of the electrons (14 atoms, 96 k-points, spin-polarised): 11 min on 16 vCPUs (Intel Xeon).", "HSE06 single point with a search for the band edges (14 atoms, 96 k-points, spin-polarised): 70 s on 16 vCPUs (Intel Xeon).", "HSE06 single point with a search for the band edges, on a denser k-mesh (14 atoms, 264 k-points, spin-polarised): 3.5 min on 16 vCPUs (Intel Xeon).", "Together these used 4.5 vCPU-hours."]}}